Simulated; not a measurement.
{"formula": "RuSb2O6", "space_group": "P4_2/mnm", "property": "Bader charges", "method": {"name": "r²SCAN, with Bader's analysis of the density", "program": "our DFT code", "known_error": "In our tests on over 100 crystals, our DFT code's and VASP's mean charges of an element differed by 0.01 e in the median, and by about 0.3 e at most, in perchlorates, where our DFT code's match a calculation with all the electrons."}, "notes": ["A Bader charge is not an oxidation state: in a salt it's usually smaller, and in an alloy it also counts how the atoms share the space.", "Our own script averages the atoms' charges, and gives any maximum of the density on a bond between two like atoms of a non-metal or metalloid to those atoms.", "Electrons between the atoms, as in an electride, count as an atom's unless the density has a maximum there.", "The values leave out spin–orbit coupling.", "The remaining notes are on the crystal's structure and ground state.", "Without a U, r²SCAN can turn an insulating oxide or halide with moments into a metal.", "r²SCAN can give a metal moments that are too large, or that the real one lacks, and can choose the wrong order."], "caution": "The crystal's structure or ground state is in some doubt; see the notes after the results.", "structure": {"cell": {"a": 4.7, "c": 9.493}, "sites": [["Ru", "2a", 0, 0, 0], ["Sb", "4e", 0, 0, 0.3335], ["O", "4f", 0.3099, 0.3099, 0], ["O", "8j", 0.3045, 0.3045, 0.3291]], "relaxed_in": "r²SCAN", "starting_structure": "a guess, made by putting other elements into another crystal's structure, and relaxing or resizing it with learned potentials"}, "values": {"mean_charges_e": {"Ru": 1.4, "Sb": 2.94, "O": -1.21}, "mean_basin_volumes_Å3": {"Ru": 12.9, "Sb": 9.7, "O": 12.1}}, "ground_state": {"method": "r²SCAN", "program": "our DFT code", "energy_above_hull_meV_per_atom": 92, "magnetic_order": "ferromagnetic", "kind_of_order_is_decided_in_this_method": false}, "notes_on_the_results": {"notes": ["The remaining notes are on the crystal's structure and ground state.", "The magnetic order is undecided, since a rougher run with opposed spins, which are slight within the atomic spheres, ended near or below parallel spins and wasn't followed up."]}, "run_times": {"this_property": ["Our DFT code, r²SCAN single point with Bader charges (18 atoms, 432 k-points, spin-polarised): 32 s on 16 vCPUs (AMD EPYC)."]}}